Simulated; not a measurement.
{"series": "Pairs of a vacancy of O with a defect on a site of Si in orthorhombic Si2N2O, at the charge +1", "what_changes": "the partner", "about": "These values are gathered from the members' own records, and the series may have further members that aren't given here. A pair of members is compared in the methods that have both. The methods disagree on it if two put it in opposite orders, each by more than any stated margin, and it's otherwise too close to tell if one is within that margin. Signs are counted likewise. A percentage is null where the mean size is within the margin. Agreement between methods doesn't show that they're right.", "quantities": [{"quantity": "the relaxation volume with the Fermi level tied to the conduction band's edge, in Å³", "methods_and_checks": ["Plane-wave PAW DFT, from supercells' stresses, with each method on its own lattice. Against measurements, and as a share of their mean size, HSE06 missed the volumes of 12 dopants in Si, Ge, GaAs and diamond by 20% on average, the pressure shifts of 16 levels in Si, Ge, GaAs and InP by 19%, and the traceless dipoles of 6 defects in Si and diamond by 26%, with every clear sign right. Most of those levels' shifts are largely the band's own. No other host was checked, and so no oxide or nitride."], "members": [{"member": "Al on a site of Si", "HSE06": 18.0, "DD-r²SCAN": 18.8, "r²SCAN": 19.1}, {"member": "B on a site of Si", "HSE06": 5.8, "DD-r²SCAN": 6.7, "r²SCAN": 6.8}], "agreement": {"margin": 0.7, "all methods": {"on_each_member's_sign": {"agree": 2, "disagree": 0}, "on_each_pair's_order": {"agree": 1, "disagree": 0}}, "DD-r²SCAN against HSE06": {"on_each_member's_sign": {"agree": 2, "disagree": 0}, "on_each_pair's_order": {"agree": 1, "disagree": 0}, "mean_difference": 0.85, "mean_absolute_difference_as_percent_of_the_mean_size": 7.1, "mean_absolute_difference_in_changes_between_members_as_percent_of_their_mean_size": 0.8}, "r²SCAN against HSE06": {"on_each_member's_sign": {"agree": 2, "disagree": 0}, "on_each_pair's_order": {"agree": 1, "disagree": 0}, "mean_difference": 1.05, "mean_absolute_difference_as_percent_of_the_mean_size": 8.8, "mean_absolute_difference_in_changes_between_members_as_percent_of_their_mean_size": 0.8}}}]}